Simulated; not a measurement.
{"material": "P-3m1 Sb₂Te(0001) on Fdd2 Sr₃P₄(010)", "family": "metals on semiconductors and insulators", "design": {"substrate": "Sr3P4", "film": "Sb2Te", "fit": 1}, "method": "One abrupt interface between two stoichiometric slabs in vacuum, at 0 K, with the film strained to the substrate. Indices are on the axes of each space group's standard setting. Each crystal was relaxed beforehand in r²SCAN+rVV10 in VASP. The learned potential PET-MAD ranked its faces and endings, and with D3 chose the arrangement, and but for magnetic metals and some other magnets set the film's thinning and inner displacements and each slab's far face, which DFT holds as they are. r²SCAN+rVV10 in our DFT code (PAW, 480 eV, dipole correction) relaxed up to 6 Å on each side of the interface, and the same atoms of each slab alone, for up to three pairs of endings. The values are those of the pair with the highest work of separation less the cost of its two cuts, which is the potential's less what the bare slabs gain in DFT. Band edges are those of the unstrained bulk crystals in HSE06, plus any spin–orbit shift from r²SCAN in VASP, lined up by the atoms' potentials in each slab's middle, and followed to the interface along any field there.", "check_against_measurements": {"summary": "The barriers were compared with published measurements on 249 pairs, whatever face was measured and with a pair's two barriers related by its measured gap, and were 0.45 eV off for electrons and 0.53 for holes (root mean square), with the largest misses on wide gaps. Their differences between two substrates under one metal beat predicting none, though for electrons only narrowly without the gaps of over 5 eV, but those between two metals on one substrate didn't: they were 0.44 eV off against 0.38, though 70% of those measured at 0.2 eV or more had the right sign. The works were compared with those of 62 pairs, mostly from liquid drops on ceramics or glass and then raised by 28% (the median by which the solid metals' calculated surface energies exceed their liquids' measured surface tensions), and were 0.76 J/m² too high on average, most of all on nitrides, SiC and diamond, and their differences were worse than predicting none (1.04 against 0.54 J/m²). The dipole is unchecked. Where two metals' barriers were calculated to differ by 0.65 eV or more, the measured difference was typically a third of that, so a ranking of metals is the calculation's, and may not hold in real contacts. The 25 electron barriers that were calculated at 0.6 eV or less, with 1.5 eV or more for holes, were 0.5 eV too low on average. About a fifth of the library was added after this comparison: most of its magnets, ordered alloys and semimetals, every crystal of over 24 atoms, and those with Pr, Nd or a noble gas. Eleven electron barriers with those metals, seven of them Cr's, were then 0.77 eV off, or 0.43 without Cr on BN, which was 2.2 eV too low. Three more were stopped unfinished.", "properties": {"electron barrier": {"bar": "missed, with an error in a change of substrate of 0.63 eV, against a bar of 0.40 and 1.31 for predicting no change", "least_change_taken_as_resolved": "0.65 eV"}, "hole barrier": {"bar": "missed, with an error in a change of substrate of 0.80 eV, against a bar of 0.40 and 1.71 for predicting no change", "least_change_taken_as_resolved": "0.8 eV"}}, "failed": {"a barrier's change between two metals on one substrate": "an error of 0.44 eV, against a bar of 0.40 and 0.38 for predicting no change", "work of separation": "an error in a change of 1.04 J/m², against a bar of 0.45 and 0.54 for predicting no change"}}, "known_limit": "Against measurements of liquid metals on crystals with a gap, this method's works of separation did worse than predicting no change. They are those of ideal, clean faces, and can be many times the measured ones, above all on diamond, SiC and nitrides. Our DFT code often warns that a k-mesh, which is shifted off Γ, lacks the crystal's symmetry. For 107 bulk crystals with that warning, the HSE06 gaps were within 0.1 eV of VASP's. Its effect on the slabs is untested.", "warnings": ["Nothing tests how far the two crystals would react in time, or whether this interface could be grown. Other faces, endings or oxygen contents can give very different values."], "caution": "Some of these results are doubtful; see the notes after them.", "substrate": {"formula": "Sr3P4", "space_group": "Fdd2", "lattice_lengths_A": [14.271, 17.356, 5.837], "face": "(010)", "cells_in_the_ending": 1, "outer_planes_before_relaxing": "SrP, SrP₂ at 1.4 Å, SrP at 2.8 Å", "on_the_relaxed_bare_face": "each element's outermost atom lies at a depth of 0.0 Å for Sr and 0.0 Å for P", "hse06_gap_eV": 1.5, "r2scan_rvv10_gap_without_spin_orbit_coupling_eV": 1.08, "spin_orbit_coupling_included": true, "bare_ionisation_energy_eV": 3.76, "bare_electron_affinity_eV": 2.26}, "film": {"formula": "Sb2Te", "space_group": "P-3m1", "lattice_lengths_A": [4.316, 4.316, 17.768], "face": "(0001)", "cells_in_the_ending": 1, "outer_planes_before_relaxing": "Sb, Sb at 1.5 Å", "on_the_relaxed_bare_face": "each element's outermost atom lies at a depth of 0.0 Å for Sb and 7.8 Å for Te", "note": "The lattice lengths are the unstrained crystal's, and the bare levels the strained film's.", "bare_work_function_eV": 4.54}, "fit": "5 cells of Sb₂Te(0001) on 2 of Sr₃P₄(010), with [1-100] along [101], in 83.3 Å² and 129 atoms; the film is strained by +4.7% and −1.3% in the plane and −2.3% along its normal", "values": {"electron_barrier_eV": 0.82, "hole_barrier_eV": 0.68, "work_of_separation_J_per_m2": 0.55, "shortest_distance_across_A": 2.73, "interface_dipole_eV": 1.46}, "standard_errors": {}, "definitions": {"electron_barrier_eV": "The substrate's conduction edge less the Fermi level.", "hole_barrier_eV": "The Fermi level less the substrate's valence edge.", "work_of_separation_J_per_m2": "The energy to part the interface into two relaxed slabs, with the film still strained.", "shortest_distance_across_A": "The shortest distance between an atom of the substrate and one of the film.", "interface_dipole_eV": "How far joining raises the film's levels against the substrate's, from where a common vacuum level puts them."}, "search": ["the learned potential PET-MAD, with D3's dispersion, relaxed 32 placings of 2 pairs of endings, and has a work of separation of 0.62 J/m² for this one", "Sr₃P₄ ends, before relaxing and in one cell of its face, in SrP, SrP₂ at 1.4 Å, SrP at 2.8 Å", "Sb₂Te ends, before relaxing and in one cell of its face, in Sb, Sb at 1.5 Å"], "other_endings": ["in the same DFT with Sb₂Te ending in Te, Sb at 1.7 Å, which ranks 0.06 J/m² behind: electron barrier 1.04 eV, hole barrier 0.46 eV, dipole +1.38 eV and work of separation 0.49 J/m², with a bare work function of 4.68 eV for Sb₂Te and Te–P nearest across (its joined cell's furthest atom, of Te, moved 0.25 Å)"], "bonding": "shortest distance across 2.73 Å (Sb–P, the film's atom first); contacts within 1.17 times their covalent radii and 0.7 Å of both atoms' shortest: Sb–P 1.2 per nm² at 2.73 Å, Sb–Sr 4.8 per nm² at 3.24–3.51 Å", "structure": {"cell_A": [[2.919, 7.136, 0.0], [-8.756, 7.136, 0.0], [0.0, 0.0, 56.0]], "symbols": "Sr P P Sr P P Sr Sr P P Sr P P Sr Sr P P Sr P P Sr Sr P P Sr P P Sr Sr P P Sr P P Sr Sr P P Sr P P Sr Sr P P Sr P P Sr Sr P P Sr P P Sr Sr P P Sr P P Sr Sr P P Sr P P Sr Sr P P Sr P P Sr Sr P P Sr P P Sr Te Sb Te Sb Te Sb Sb Sb Sb Te Sb Te Sb Te Sb Sb Sb Sb Te Sb Te Sb Te Sb Sb Sb Sb Te Sb Te Sb Te Sb Sb Sb Sb Te Sb Te Sb Te Sb Sb Sb Sb", "substrate_atoms": 84, "positions_from_the_learned_potential_A": [[-0.11, 0.2, 7.24], [-5.95, 8.42, 7.21], [-7.28, 9.61, 8.53], [-4.4, 10.61, 8.71], [1.49, 4.75, 8.43], [-5.9, 12.97, 9.86], [-0.03, 7.07, 9.97], [-7.28, 10.68, 11.46], [-4.42, 9.38, 11.56], [-5.85, 8.29, 12.87], [-2.94, 7.14, 12.89], [-0.01, 5.98, 12.91], [1.4, 4.88, 14.23], [-1.45, 3.6, 14.31], [-5.83, 7.17, 15.81], [-0.06, 1.31, 15.9], [-4.39, 9.55, 17.21], [1.44, 3.57, 17.23], [-1.47, 4.72, 17.25], [-0.06, 5.83, 18.57], [-5.83, 14.24, 18.65], [-4.37, 10.67, 20.15], [-7.35, 9.39, 20.24], [-0.01, 1.15, 21.55], [-5.86, 7.14, 21.57], [-5.85, 13.12, 21.59], [-1.51, 4.88, 22.91], [1.47, 3.6, 22.99], [0.01, 0.03, 24.49], [-5.89, 8.44, 24.57], [-7.31, 9.55, 25.89], [-4.4, 10.7, 25.91], [1.45, 4.72, 25.93], [-5.89, 12.95, 27.25], [0.02, 7.12, 27.35], [1.43, 3.51, 28.82], [-4.43, 9.35, 28.88], [-5.86, 8.27, 30.23], [-2.94, 7.1, 30.28], [-0.0, 6.03, 30.21], [1.32, 4.9, 31.55], [-1.53, 3.77, 31.66], [-3.03, 7.34, 7.24], [-0.11, 8.42, 7.21], [-1.44, 9.61, 8.53], [-1.49, 3.48, 8.71], [-4.35, 4.75, 8.43], [-2.98, 5.84, 9.86], [-5.87, 7.07, 9.97], [-1.44, 10.68, 11.46], [-1.51, 2.25, 11.56], [-0.01, 8.29, 12.87], [2.9, 7.14, 12.89], [-5.85, 5.98, 12.91], [-4.43, 4.88, 14.23], [-4.37, 10.74, 14.31], [0.01, 7.17, 15.81], [-2.97, 8.44, 15.9], [-1.47, 2.42, 17.21], [-1.48, 10.7, 17.23], [-4.39, 11.85, 17.25], [-5.89, 5.83, 18.57], [-2.91, 7.1, 18.65], [-1.45, 3.54, 20.15], [-1.51, 9.39, 20.24], [-2.93, 8.29, 21.55], [-0.02, 7.14, 21.57], [-2.93, 5.98, 21.59], [-4.43, 12.01, 22.91], [-4.37, 3.6, 22.99], [-2.91, 7.17, 24.49], [-0.06, 8.44, 24.57], [-1.47, 9.55, 25.89], [-1.48, 3.57, 25.91], [-4.39, 4.72, 25.93], [-2.98, 5.81, 27.25], [-5.85, 7.08, 27.33], [-1.46, 10.62, 28.82], [-1.5, 2.26, 28.95], [0.02, 8.31, 30.34], [-0.02, 0.01, 30.4], [-5.89, 6.03, 30.27], [-4.51, 4.82, 31.52], [-4.53, 10.74, 31.59], [-3.55, 10.86, 48.79], [-6.05, 10.35, 47.15], [-4.46, 8.4, 45.22], [-3.42, 10.71, 43.33], [-5.94, 10.21, 41.67], [-4.42, 8.36, 39.2], [-3.42, 10.71, 37.72], [-5.84, 10.2, 35.45], [-4.21, 8.21, 34.0], [-7.06, 8.01, 48.79], [2.13, 7.5, 47.15], [-5.04, 12.68, 45.22], [-6.92, 7.85, 43.33], [2.23, 7.36, 41.67], [-5.0, 12.64, 39.2], [-6.93, 7.85, 37.73], [2.17, 7.32, 35.58], [-4.86, 12.7, 34.15], [-2.39, 2.3, 48.79], [-1.96, 8.92, 47.15], [-0.37, 6.97, 45.22], [-2.25, 2.14, 43.33], [-1.85, 8.79, 41.67], [-0.33, 6.93, 39.2], [-2.26, 2.14, 37.75], [-1.84, 8.63, 35.58], [-0.26, 6.78, 33.93], [1.12, 5.15, 48.79], [-1.38, 4.64, 47.15], [0.21, 2.69, 45.22], [1.25, 5.0, 43.33], [-1.27, 4.51, 41.67], [0.25, 2.65, 39.2], [1.22, 4.97, 37.7], [-1.14, 4.45, 35.48], [0.37, 2.39, 34.04], [-2.97, 6.58, 48.79], [-5.46, 6.07, 47.15], [-3.87, 4.12, 45.22], [-2.84, 6.43, 43.33], [-5.35, 5.93, 41.67], [-3.83, 4.07, 39.2], [-2.8, 6.44, 37.71], [-5.29, 5.96, 35.58], [-3.87, 3.94, 34.09]], "relaxed_positions_A": [[-0.11, 0.2, 7.24], [-5.95, 8.42, 7.21], [-7.28, 9.61, 8.53], [-4.4, 10.61, 8.71], [1.49, 4.75, 8.43], [-5.9, 12.97, 9.86], [-0.03, 7.07, 9.97], [-7.28, 10.68, 11.46], [-4.42, 9.38, 11.56], [-5.85, 8.29, 12.87], [-2.94, 7.14, 12.89], [-0.01, 5.98, 12.91], [1.4, 4.88, 14.23], [-1.45, 3.6, 14.31], [-5.83, 7.17, 15.81], [-0.06, 1.31, 15.9], [-4.39, 9.55, 17.21], [1.44, 3.57, 17.23], [-1.47, 4.72, 17.25], [-0.06, 5.83, 18.57], [-5.83, 14.24, 18.65], [-4.37, 10.67, 20.15], [-7.35, 9.39, 20.24], [-0.01, 1.15, 21.55], [-5.86, 7.14, 21.57], [-5.85, 13.12, 21.59], [-1.51, 4.88, 22.91], [1.47, 3.6, 22.99], [0.01, 0.03, 24.49], [-5.89, 8.44, 24.57], [-7.31, 9.55, 25.89], [-4.4, 10.7, 25.91], [1.45, 4.72, 25.93], [-5.88, 12.96, 27.25], [0.02, 7.12, 27.34], [1.42, 3.53, 28.81], [-4.46, 9.36, 28.93], [-5.92, 8.26, 30.23], [-2.97, 7.08, 30.24], [-0.03, 6.01, 30.2], [1.32, 4.92, 31.57], [-1.52, 3.73, 31.65], [-3.03, 7.34, 7.24], [-0.11, 8.42, 7.21], [-1.44, 9.61, 8.53], [-1.49, 3.48, 8.71], [-4.35, 4.75, 8.43], [-2.98, 5.84, 9.86], [-5.87, 7.07, 9.97], [-1.44, 10.68, 11.46], [-1.51, 2.25, 11.56], [-0.01, 8.29, 12.87], [2.9, 7.14, 12.89], [-5.85, 5.98, 12.91], [-4.43, 4.88, 14.23], [-4.37, 10.74, 14.31], [0.01, 7.17, 15.81], [-2.97, 8.44, 15.9], [-1.47, 2.42, 17.21], [-1.48, 10.7, 17.23], [-4.39, 11.85, 17.25], [-5.89, 5.83, 18.57], [-2.91, 7.1, 18.65], [-1.45, 3.54, 20.15], [-1.51, 9.39, 20.24], [-2.93, 8.29, 21.55], [-0.02, 7.14, 21.57], [-2.93, 5.98, 21.59], [-4.43, 12.01, 22.91], [-4.37, 3.6, 22.99], [-2.91, 7.17, 24.49], [-0.06, 8.44, 24.57], [-1.47, 9.55, 25.89], [-1.48, 3.57, 25.91], [-4.39, 4.72, 25.93], [-2.97, 5.82, 27.25], [-5.84, 7.09, 27.32], [-1.48, 10.61, 28.8], [-1.54, 2.28, 28.96], [-0.03, 8.29, 30.31], [-0.06, -0.02, 30.28], [-5.91, 6.0, 30.25], [-4.52, 4.79, 31.5], [-4.57, 10.72, 31.61], [-3.57, 10.85, 48.86], [-6.06, 10.34, 47.22], [-4.47, 8.4, 45.29], [-3.43, 10.7, 43.41], [-5.95, 10.21, 41.75], [-4.43, 8.35, 39.28], [-3.42, 10.7, 37.79], [-5.79, 10.2, 35.5], [-4.25, 8.19, 34.03], [-7.07, 8.0, 48.86], [2.11, 7.49, 47.22], [-5.05, 12.68, 45.29], [-6.94, 7.85, 43.41], [2.22, 7.35, 41.75], [-5.02, 12.63, 39.28], [-6.94, 7.83, 37.8], [2.21, 7.39, 35.59], [-4.87, 12.71, 34.16], [-2.4, 2.29, 48.86], [-1.97, 8.92, 47.22], [-0.38, 6.97, 45.29], [-2.27, 2.14, 43.41], [-1.87, 8.78, 41.75], [-0.35, 6.92, 39.28], [-2.27, 2.14, 37.81], [-1.83, 8.63, 35.53], [-0.18, 6.79, 33.89], [1.1, 5.15, 48.86], [-1.39, 4.64, 47.22], [0.2, 2.69, 45.29], [1.24, 4.99, 43.41], [-1.28, 4.5, 41.75], [0.24, 2.64, 39.28], [1.2, 4.97, 37.74], [-1.09, 4.53, 35.48], [0.43, 2.5, 34.06], [-2.98, 6.57, 48.86], [-5.48, 6.06, 47.22], [-3.89, 4.11, 45.29], [-2.85, 6.42, 43.41], [-5.37, 5.93, 41.75], [-3.85, 4.07, 39.28], [-2.83, 6.45, 37.78], [-5.3, 5.92, 35.62], [-3.9, 3.96, 34.03]], "largest_force_eV_per_A": 0.022}, "notes_on_the_results": {"warnings": ["Sb₂Te has few states at its Fermi level, which its faces, strain or doping can therefore move, and it's calculated without spin–orbit coupling."]}, "run_times": ["structure search with the learned potential PET-MAD and D3 (129 atoms): 163 s on 16 vCPUs (AMD EPYC).", "r²SCAN+rVV10 potentials and edges of a bulk crystal in our DFT code (14 atoms): 8 s on 16 vCPUs (AMD EPYC).", "HSE06 band edges of a bulk crystal in our DFT code (14 atoms): 17 s on 16 vCPUs (AMD EPYC).", "r²SCAN+rVV10 relaxation of a slab in our DFT code, 5 runs (45 to 129 atoms): 21 to 355 s each on 16 vCPUs (AMD EPYC).", "r²SCAN+rVV10 single point of a slab in our DFT code, 3 runs (84 to 129 atoms): 395 to 753 s each on 60 vCPUs (AMD EPYC, Intel Xeon).", "r²SCAN+rVV10 single point of a slab in our DFT code, 2 runs (45 atoms): 106 to 125 s each on 16 vCPUs (AMD EPYC)."]}